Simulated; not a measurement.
{"material": "I-42d AgGaS₂(101) on Fd-3m Ge(110)", "family": "junctions of semiconductors and insulators", "design": {"substrate": "Ge", "film": "AgGaS2", "fit": 1}, "method": "One abrupt interface between two stoichiometric slabs in vacuum, at 0 K, with the film strained to the substrate. Indices are on the axes of each space group's standard setting. Each crystal was relaxed beforehand in r²SCAN+rVV10 in VASP. The learned potential PET-MAD ranked its faces and endings, and with D3 chose the arrangement, and but for magnetic metals and some other magnets set the film's thinning and inner displacements and each slab's far face, which DFT holds as they are. r²SCAN+rVV10 in our DFT code (PAW, 480 eV, dipole correction) relaxed up to 6 Å on each side of the interface, and the same atoms of each slab alone, for up to three pairs of endings. The values are those of the pair with the highest work of separation less the cost of its two cuts, which is the potential's less what the bare slabs gain in DFT. Band edges are those of the unstrained bulk crystals in HSE06, plus any spin–orbit shift from r²SCAN in VASP, lined up by the atoms' potentials in each slab's middle, and followed to the interface along any field there.", "check_against_measurements": {"summary": "The valence offsets were compared with published measurements on 103 pairs, whatever face was measured, and the conduction offsets on 40, many of them derived from measured gaps. They were 0.91 and 0.93 eV off (root mean square). Half of the valence offsets were within 0.38 eV, but 19 missed by over 1 eV, and the worst by 3.9 eV. Sorted afterwards, those with a face that is said to be made neutral by a partly filled plane, or with a warning of a field, did no better than predicting no change, and those with a gap of over 6 eV were about 1.2 eV off. The work and the dipole are unchecked. About a fifth of the library was added after this comparison: most of its magnets, ordered alloys and semimetals, every crystal of over 24 atoms, and those with Pr, Nd or a noble gas.", "properties": {"valence offset": {"bar": "missed, with a mean error in a change of 0.92 eV, against a bar of 0.35 and 1.76 for predicting no change", "least_change_taken_as_resolved": "0.95 eV"}, "conduction offset": {"bar": "missed, with a mean error in a change of 0.70 eV, against a bar of 0.35 and 1.42 for predicting no change", "least_change_taken_as_resolved": "0.95 eV"}}}, "known_limit": "Our DFT code often warns that a k-mesh, which is shifted off Γ, lacks the crystal's symmetry. For 107 bulk crystals with that warning, the HSE06 gaps were within 0.1 eV of VASP's. Its effect on the slabs is untested.", "warnings": ["Nothing tests how far the two crystals would react in time, or whether this interface could be grown. Other faces, endings or oxygen contents can give very different values."], "substrate": {"formula": "Ge", "space_group": "Fd-3m", "lattice_lengths_A": [5.658, 5.658, 5.658], "face": "(110)", "cells_in_the_ending": 1, "outer_planes_before_relaxing": "Ge₂, Ge₂ at 2.0 Å", "hse06_gap_eV": 0.67, "r2scan_rvv10_gap_without_spin_orbit_coupling_eV": 0.44, "spin_orbit_coupling_included": true, "bare_ionisation_energy_eV": 4.73, "bare_electron_affinity_eV": 4.06}, "film": {"formula": "AgGaS2", "space_group": "I-42d", "lattice_lengths_A": [5.735, 5.735, 10.313], "face": "(101)", "cells_in_the_ending": 1, "outer_planes_before_relaxing": "S, Ga at 0.4 Å, S at 1.1 Å, Ga at 1.7 Å", "on_the_relaxed_bare_face": "each element's outermost atom lies at a depth of 0.0 Å for S, 1.0 Å for Ga and 2.8 Å for Ag", "note": "The lattice lengths are the unstrained crystal's, and the bare levels the strained film's.", "hse06_gap_eV": 2.27, "r2scan_rvv10_gap_without_spin_orbit_coupling_eV": 1.56, "spin_orbit_coupling_included": true, "bare_ionisation_energy_eV": 6.6, "bare_electron_affinity_eV": 4.32}, "fit": "2 cells of AgGaS₂(101) on 3 of Ge(110), with [010] along [001], in 67.9 Å² and 152 atoms; the film is strained by +1.7% and −1.3% in the plane and +0.0% along its normal", "values": {"valence_offset_eV": -1.58, "conduction_offset_eV": 0.02, "work_of_separation_J_per_m2": 1.07, "shortest_distance_across_A": 2.32, "interface_dipole_eV": 0.28, "alignment": "between types I and II, as the two conduction edges are nearly level"}, "standard_errors": {"work_of_separation_J_per_m2": 0.01, "valence_offset_eV": 0.15, "conduction_offset_eV": 0.15, "interface_dipole_eV": 0.04}, "definitions": {"valence_offset_eV": "The film's valence edge less the substrate's.", "conduction_offset_eV": "The film's conduction edge less the substrate's.", "work_of_separation_J_per_m2": "The energy to part the interface into two relaxed slabs, with the film still strained.", "shortest_distance_across_A": "The shortest distance between an atom of the substrate and one of the film.", "interface_dipole_eV": "How far joining raises the film's levels against the substrate's, from where a common vacuum level puts them.", "standard_errors": "Rough allowances for tied endings, a field in a slab, charge in r²SCAN's bands or a semimetal's gap on the k-mesh. They aren't statistical, and leave out the method's own error."}, "search": ["the learned potential PET-MAD, with D3's dispersion, relaxed 32 placings of 2 pairs of endings, and has a work of separation of 1.09 J/m² for this one", "Ge ends, before relaxing and in one cell of its face, in Ge₂, Ge₂ at 2.0 Å", "AgGaS₂ ends, before relaxing and in one cell of its face, in S, Ga at 0.4 Å, S at 1.1 Å, Ga at 1.7 Å", "the far face of Ge, away from the interface, is capped with hydrogen, which the count of atoms includes"], "other_endings": ["in the same DFT with AgGaS₂ ending in Ag, S at 0.6 Å, Ag at 1.3 Å, S at 2.1 Å, which ranks 0.01 J/m² behind: valence offset −1.28 eV, conduction offset +0.32 eV, dipole +0.20 eV and work of separation 1.05 J/m², with a bare ionisation energy of 6.22 eV for AgGaS₂ and S–Ge nearest across (its joined cell's furthest atom, of Ag, moved 1.55 Å; less sure, for next to no gap in the joined cell and a rearranged joined cell)", "another pair of endings ties with the first, in this ranking or in the potential's alone, so its values could have come first"], "bonding": "shortest distance across 2.32 Å (S–Ge, the film's atom first); contacts within 1.17 times their covalent radii and 0.7 Å of both atoms' shortest: S–Ge 4.4 per nm² at 2.32–2.55 Å, Ga–Ge 2.9 per nm² at 2.42–2.47 Å", "structure": {"cell_A": [[0.0, 5.658, 0.0], [-12.002, 0.0, 0.0], [0.0, 0.0, 60.48]], "symbols": "Ge Ge Ge Ge Ge Ge Ge Ge Ge Ge Ge Ge Ge Ge Ge Ge Ge Ge Ge Ge Ge Ge H H Ge Ge Ge Ge Ge Ge Ge Ge Ge Ge Ge Ge Ge Ge Ge Ge Ge Ge Ge Ge Ge Ge H H Ge Ge Ge Ge Ge Ge Ge Ge Ge Ge Ge Ge Ge Ge Ge Ge Ge Ge Ge Ge Ge Ge H H Ag S Ag S Ga S Ga S Ag S Ag S Ga S Ga S Ag S Ag S Ga S Ga S Ag S Ag S Ga S Ga S Ag S Ag S Ga S Ga S Ag S Ag S Ga S Ga S Ag S Ag S Ga S Ga S Ag S Ag S Ga S Ga S Ag S Ag S Ga S Ga S Ag S Ag S Ga S Ga S", "substrate_atoms": 72, "positions_from_the_learned_potential_A": [[-6.0, 4.23, 8.05], [-8.0, 2.85, 8.05], [-8.0, 1.42, 10.02], [-6.0, 0.0, 10.02], [-6.0, 4.25, 12.03], [-8.0, 2.83, 12.03], [-8.0, 1.41, 14.03], [-6.0, 5.66, 14.03], [-6.0, 4.24, 16.03], [-8.0, 2.83, 16.03], [-8.0, 1.41, 18.03], [-6.0, 0.0, 18.03], [-6.0, 4.24, 20.03], [-8.0, 2.83, 20.03], [-8.0, 1.41, 22.03], [-6.0, 5.66, 22.03], [-6.01, 4.25, 24.04], [-8.0, 2.82, 24.03], [-8.05, 1.41, 26.04], [-6.05, 5.65, 26.06], [-6.12, 4.13, 28.0], [-8.17, 2.75, 28.09], [-6.0, 5.14, 6.81], [-7.99, 1.94, 6.81], [-2.0, 4.23, 8.05], [-4.0, 2.85, 8.05], [-4.0, 1.42, 10.02], [-2.0, 0.0, 10.02], [-2.0, 4.25, 12.03], [-4.0, 2.83, 12.03], [-4.0, 1.41, 14.03], [-2.0, 5.66, 14.03], [-2.0, 4.24, 16.03], [-4.0, 2.83, 16.03], [-4.0, 1.41, 18.03], [-2.0, 0.0, 18.03], [-2.0, 4.24, 20.03], [-4.0, 2.83, 20.03], [-4.0, 1.41, 22.03], [-2.0, 5.66, 22.03], [-2.01, 4.24, 24.04], [-4.02, 2.81, 24.09], [-4.06, 1.4, 26.14], [-2.01, 0.1, 25.99], [-1.92, 4.34, 27.93], [-3.95, 2.94, 28.09], [-2.0, 5.14, 6.81], [-3.99, 1.94, 6.81], [-10.0, 4.23, 8.05], [-12.0, 2.85, 8.05], [-12.0, 1.42, 10.02], [-10.0, 0.0, 10.02], [-10.0, 4.25, 12.03], [-12.0, 2.83, 12.03], [0.0, 1.41, 14.03], [-10.0, 5.66, 14.03], [-10.0, 4.24, 16.03], [0.0, 2.83, 16.03], [0.0, 1.41, 18.03], [-10.0, 0.0, 18.03], [-10.0, 4.24, 20.03], [0.0, 2.83, 20.03], [0.0, 1.41, 22.03], [-10.0, 5.66, 22.03], [-9.99, 4.22, 23.98], [-11.99, 2.82, 24.03], [-11.92, 1.34, 25.98], [-9.96, 5.54, 26.03], [-9.99, 4.45, 28.25], [-11.88, 2.96, 27.81], [-10.0, 5.14, 6.81], [-11.99, 1.94, 6.81], [-11.56, 3.79, 53.2], [-10.16, 1.98, 53.67], [-2.81, 0.84, 52.44], [-0.53, 5.5, 51.9], [-10.66, 1.21, 51.63], [-2.86, 2.78, 50.9], [-1.0, 3.95, 50.26], [-11.26, 2.54, 49.84], [-3.32, 1.13, 49.03], [-1.47, 5.17, 48.39], [-11.6, 1.11, 47.77], [-3.64, 2.55, 46.95], [-1.89, 3.96, 46.51], [-0.05, 2.76, 45.89], [-10.2, 3.96, 45.26], [-2.46, 5.38, 44.82], [-0.5, 1.11, 44.01], [-10.63, 5.17, 43.38], [-2.77, 3.94, 42.76], [-0.81, 2.55, 41.94], [-11.06, 3.96, 41.5], [-3.21, 5.59, 40.87], [-1.37, 1.13, 40.25], [-11.62, 5.38, 39.81], [-3.66, 3.94, 38.99], [-1.8, 2.34, 38.37], [-11.93, 3.94, 37.74], [-3.97, 5.38, 36.93], [-2.23, 1.13, 36.49], [-0.38, 5.59, 35.86], [-10.54, 1.13, 35.24], [-2.88, 2.46, 34.73], [-0.85, 3.77, 34.22], [-10.97, 2.36, 33.36], [-3.1, 1.17, 32.49], [-1.11, 5.28, 32.15], [-11.35, 1.01, 31.57], [-3.71, 2.8, 30.62], [-1.72, 4.14, 30.32], [-0.5, 2.11, 29.9], [-5.56, 0.97, 53.2], [-4.16, 4.81, 53.67], [-8.82, 3.67, 52.44], [-6.53, 2.67, 51.9], [-4.66, 4.04, 51.63], [-8.86, 5.61, 50.9], [-7.0, 1.12, 50.26], [-5.26, 5.37, 49.84], [-9.32, 3.95, 49.03], [-7.47, 2.34, 48.39], [-5.6, 3.94, 47.77], [-9.64, 5.38, 46.95], [-7.89, 1.13, 46.51], [-6.05, 5.59, 45.89], [-4.2, 1.13, 45.26], [-8.46, 2.55, 44.82], [-6.5, 3.94, 44.01], [-4.63, 2.34, 43.38], [-8.77, 1.11, 42.76], [-6.81, 5.38, 41.94], [-5.06, 1.13, 41.5], [-9.22, 2.76, 40.87], [-7.37, 3.96, 40.25], [-5.62, 2.55, 39.81], [-9.67, 1.11, 38.99], [-7.8, 5.17, 38.37], [-5.93, 1.11, 37.74], [-9.97, 2.55, 36.93], [-8.23, 3.96, 36.49], [-6.38, 2.76, 35.86], [-4.53, 3.96, 35.24], [-8.78, 5.39, 34.81], [-6.78, 1.06, 34.03], [-4.9, 5.18, 33.31], [-9.05, 3.9, 32.79], [-7.14, 2.52, 31.95], [-5.5, 3.98, 31.48], [-9.47, 5.62, 30.98], [-7.87, 1.36, 30.1], [-5.94, 5.55, 29.82]], "relaxed_positions_A": [[-6.0, 4.23, 8.05], [-8.0, 2.85, 8.05], [-8.0, 1.42, 10.02], [-6.0, 0.0, 10.02], [-6.0, 4.25, 12.03], [-8.0, 2.83, 12.03], [-8.0, 1.41, 14.03], [-6.0, 5.66, 14.03], [-6.0, 4.24, 16.03], [-8.0, 2.83, 16.03], [-8.0, 1.41, 18.03], [-6.0, 0.0, 18.03], [-6.0, 4.24, 20.03], [-8.0, 2.83, 20.03], [-8.0, 1.41, 22.03], [-6.0, 5.66, 22.03], [-6.01, 4.24, 24.03], [-8.0, 2.81, 24.03], [-8.06, 1.42, 26.05], [-6.06, 5.66, 26.04], [-6.15, 4.14, 27.98], [-8.22, 2.79, 28.1], [-6.0, 5.14, 6.81], [-7.99, 1.94, 6.81], [-2.0, 4.23, 8.05], [-4.0, 2.85, 8.05], [-4.0, 1.42, 10.02], [-2.0, 0.0, 10.02], [-2.0, 4.25, 12.03], [-4.0, 2.83, 12.03], [-4.0, 1.41, 14.03], [-2.0, 5.66, 14.03], [-2.0, 4.24, 16.03], [-4.0, 2.83, 16.03], [-4.0, 1.41, 18.03], [-2.0, 0.0, 18.03], [-2.0, 4.24, 20.03], [-4.0, 2.83, 20.03], [-4.0, 1.41, 22.03], [-2.0, 5.66, 22.03], [-2.01, 4.24, 24.04], [-4.02, 2.83, 24.08], [-4.05, 1.4, 26.14], [-1.99, 0.11, 25.97], [-1.88, 4.32, 27.89], [-3.96, 3.02, 28.03], [-2.0, 5.14, 6.81], [-3.99, 1.94, 6.81], [-10.0, 4.23, 8.05], [-12.0, 2.85, 8.05], [-12.0, 1.42, 10.02], [-10.0, 0.0, 10.02], [-10.0, 4.25, 12.03], [-12.0, 2.83, 12.03], [0.0, 1.41, 14.03], [-10.0, 5.66, 14.03], [-10.0, 4.24, 16.03], [0.0, 2.83, 16.03], [0.0, 1.41, 18.03], [-10.0, 0.0, 18.03], [-10.0, 4.24, 20.03], [0.0, 2.83, 20.03], [0.0, 1.41, 22.03], [-10.0, 5.66, 22.03], [-9.98, 4.23, 23.99], [-11.99, 2.84, 24.02], [-11.9, 1.35, 25.97], [-9.96, 5.52, 26.03], [-10.01, 4.54, 28.3], [-11.82, 2.98, 27.76], [-10.0, 5.14, 6.81], [-11.99, 1.94, 6.81], [-11.58, 3.8, 53.19], [-10.18, 1.99, 53.66], [-2.83, 0.85, 52.43], [-0.55, 5.51, 51.89], [-10.68, 1.21, 51.62], [-2.87, 2.79, 50.89], [-1.01, 3.96, 50.25], [-11.28, 2.55, 49.83], [-3.34, 1.13, 49.02], [-1.48, 5.18, 48.39], [-11.62, 1.12, 47.76], [-3.66, 2.56, 46.94], [-1.91, 3.96, 46.5], [-0.06, 2.77, 45.88], [-10.22, 3.96, 45.26], [-2.47, 5.39, 44.82], [-0.51, 1.12, 44.0], [-10.65, 5.18, 43.37], [-2.78, 3.95, 42.75], [-0.82, 2.56, 41.93], [-11.08, 3.96, 41.49], [-3.23, 5.6, 40.87], [-1.38, 1.13, 40.24], [-11.64, 5.39, 39.8], [-3.68, 3.95, 38.98], [-1.81, 2.35, 38.36], [-11.95, 3.95, 37.73], [-3.99, 5.39, 36.92], [-2.24, 1.13, 36.48], [-0.39, 5.6, 35.85], [-10.55, 1.13, 35.23], [-2.91, 2.46, 34.73], [-0.93, 3.82, 34.16], [-11.03, 2.38, 33.39], [-3.1, 1.22, 32.46], [-1.11, 5.32, 32.1], [-11.33, 1.04, 31.55], [-3.7, 2.82, 30.55], [-1.68, 4.12, 30.29], [-0.45, 2.11, 29.86], [-5.58, 0.97, 53.19], [-4.17, 4.82, 53.66], [-8.83, 3.68, 52.43], [-6.55, 2.68, 51.89], [-4.68, 4.04, 51.62], [-8.88, 5.62, 50.89], [-7.01, 1.13, 50.25], [-5.28, 5.38, 49.83], [-9.34, 3.96, 49.02], [-7.48, 2.35, 48.39], [-5.62, 3.95, 47.76], [-9.66, 5.39, 46.94], [-7.91, 1.13, 46.5], [-6.06, 5.6, 45.88], [-4.22, 1.13, 45.26], [-8.47, 2.56, 44.82], [-6.51, 3.95, 44.0], [-4.65, 2.35, 43.37], [-8.78, 1.12, 42.75], [-6.82, 5.39, 41.93], [-5.08, 1.13, 41.49], [-9.23, 2.77, 40.87], [-7.38, 3.96, 40.24], [-5.64, 2.56, 39.8], [-9.68, 1.12, 38.98], [-7.81, 5.18, 38.36], [-5.95, 1.12, 37.73], [-9.99, 2.56, 36.92], [-8.24, 3.96, 36.48], [-6.4, 2.77, 35.85], [-4.55, 3.96, 35.23], [-8.79, 5.4, 34.81], [-6.8, 1.07, 33.98], [-4.89, 5.19, 33.3], [-9.04, 3.79, 32.84], [-7.09, 2.55, 31.92], [-5.48, 4.03, 31.44], [-9.38, 5.7, 31.18], [-7.89, 1.38, 30.09], [-5.95, 5.59, 29.79]], "largest_force_eV_per_A": 0.025}, "run_times": ["structure search with the learned potential PET-MAD and D3 (152 atoms): 325 s on 16 vCPUs (AMD EPYC).", "r²SCAN+rVV10 potentials and edges of a bulk crystal in our DFT code, 2 runs (2 to 8 atoms): 3 to 6 s each on 16 vCPUs (AMD EPYC).", "HSE06 band edges of a bulk crystal in our DFT code, 2 runs (2 to 8 atoms): 4 to 11 s each on 16 vCPUs (AMD EPYC).", "r²SCAN+rVV10 relaxation of a slab in our DFT code, 5 runs (72 to 152 atoms): 99 to 645 s each on 16 vCPUs (AMD EPYC, Intel Xeon).", "r²SCAN+rVV10 single point of a slab in our DFT code, 5 runs (72 to 152 atoms): 31 to 255 s each on 16 vCPUs (AMD EPYC)."]}